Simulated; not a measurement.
{"material": "Pm-3m Na₃OCl(110) on Pnma La₂TiO₅(001)", "family": "junctions of semiconductors and insulators", "design": {"substrate": "La2TiO5", "film": "Na3OCl", "fit": 1}, "method": "One abrupt interface between two stoichiometric slabs in vacuum, at 0 K, with the film strained to the substrate. Indices are on the axes of each space group's standard setting. Each crystal was relaxed beforehand in r²SCAN+rVV10 in VASP. The learned potential PET-MAD ranked its faces and endings, and with D3 chose the arrangement, and but for magnetic metals and some other magnets set the film's thinning and inner displacements and each slab's far face, which DFT holds as they are. r²SCAN+rVV10 in our DFT code (PAW, 480 eV, dipole correction) relaxed up to 6 Å on each side of the interface, and the same atoms of each slab alone, for up to three pairs of endings. The values are those of the pair with the highest work of separation less the cost of its two cuts, which is the potential's less what the bare slabs gain in DFT. Band edges are those of the unstrained bulk crystals in HSE06, plus any spin–orbit shift from r²SCAN in VASP, lined up by the atoms' potentials in each slab's middle, and followed to the interface along any field there.", "check_against_measurements": {"summary": "The valence offsets were compared with published measurements on 103 pairs, whatever face was measured, and the conduction offsets on 40, many of them derived from measured gaps. They were 0.91 and 0.93 eV off (root mean square). Half of the valence offsets were within 0.38 eV, but 19 missed by over 1 eV, and the worst by 3.9 eV. Sorted afterwards, those with a face that is said to be made neutral by a partly filled plane, or with a warning of a field, did no better than predicting no change, and those with a gap of over 6 eV were about 1.2 eV off. The work and the dipole are unchecked. About a fifth of the library was added after this comparison: most of its magnets, ordered alloys and semimetals, every crystal of over 24 atoms, and those with Pr, Nd or a noble gas.", "properties": {"valence offset": {"bar": "missed, with a mean error in a change of 0.92 eV, against a bar of 0.35 and 1.76 for predicting no change", "least_change_taken_as_resolved": "0.95 eV"}, "conduction offset": {"bar": "missed, with a mean error in a change of 0.70 eV, against a bar of 0.35 and 1.42 for predicting no change", "least_change_taken_as_resolved": "0.95 eV"}}}, "warnings": ["Only those faces of La₂TiO₅ that have small cells were tried, so it may have one of lower energy.", "Nothing tests how far the two crystals would react in time, or whether this interface could be grown. Other faces, endings or oxygen contents can give very different values."], "caution": "Some of these results are doubtful; see the notes after them.", "substrate": {"formula": "La2TiO5", "space_group": "Pnma", "lattice_lengths_A": [10.996, 3.919, 11.378], "face": "(001)", "cells_in_the_ending": 1, "outer_planes_before_relaxing": "O, La at 0.3 Å, TiO₂ at 1.0 Å, O at 1.5 Å", "on_the_relaxed_bare_face": "each element's outermost atom lies at a depth of 0.0 Å for O, 0.4 Å for La and 0.9 Å for Ti", "hse06_gap_eV": 5.09, "r2scan_rvv10_gap_without_spin_orbit_coupling_eV": 3.82, "spin_orbit_coupling_included": true, "bare_ionisation_energy_eV": 6.31, "bare_electron_affinity_eV": 1.21}, "film": {"formula": "Na3OCl", "space_group": "Pm-3m", "lattice_lengths_A": [4.433, 4.433, 4.433], "face": "(110)", "cells_in_the_ending": 1, "outer_planes_before_relaxing": "Na, NaOCl at 1.6 Å (the cut goes through a plane of Na₂, and leaves it partly filled, with Na)", "on_the_relaxed_bare_face": "each element's outermost atom lies at a depth of 0.0 Å for Na, 1.0 Å for Cl and 1.0 Å for O", "note": "The lattice lengths are the unstrained crystal's, and the bare levels the strained film's.", "hse06_gap_eV": 3.66, "r2scan_rvv10_gap_without_spin_orbit_coupling_eV": 2.75, "spin_orbit_coupling_included": false, "bare_ionisation_energy_eV": 3.95, "bare_electron_affinity_eV": 0.29}, "fit": "3 cells of Na₃OCl(110) on 2 of La₂TiO₅(001), with [1-11] along [010], in 86.2 Å² and 218 atoms; the film is strained by +2.1% and +1.3% in the plane and −1.0% along its normal", "values": {"valence_offset_eV": 1.12, "conduction_offset_eV": -0.31, "work_of_separation_J_per_m2": 1.36, "shortest_distance_across_A": 1.82, "interface_dipole_eV": -1.23, "alignment": "straddling (type I), with the lower conduction edge in Na₃OCl and the higher valence edge in Na₃OCl"}, "standard_errors": {}, "definitions": {"valence_offset_eV": "The film's valence edge less the substrate's.", "conduction_offset_eV": "The film's conduction edge less the substrate's.", "work_of_separation_J_per_m2": "The energy to part the interface into two relaxed slabs, with the film still strained.", "shortest_distance_across_A": "The shortest distance between an atom of the substrate and one of the film.", "interface_dipole_eV": "How far joining raises the film's levels against the substrate's, from where a common vacuum level puts them."}, "search": ["the learned potential PET-MAD, with D3's dispersion, relaxed 48 placings of 3 pairs of endings, and has a work of separation of 1.47 J/m² for this one", "La₂TiO₅ ends, before relaxing and in one cell of its face, in O, La at 0.3 Å, TiO₂ at 1.0 Å, O at 1.5 Å", "Na₃OCl ends, before relaxing and in one cell of its face, in Na, NaOCl at 1.6 Å (the cut goes through a plane of Na₂, and leaves it partly filled, with Na)"], "other_endings": ["in the same DFT with La₂TiO₅ ending in O, La at 0.5 Å, O at 0.8 Å, TiO at 2.6 Å (the cut goes through a plane of TiO₂, and leaves it partly filled, with O), which ranks 0.71 J/m² behind: valence offset +1.74 eV, conduction offset +0.31 eV, dipole +0.04 eV and work of separation 0.75 J/m², with a bare ionisation energy of 5.66 eV for La₂TiO₅ and Na–O nearest across (its joined cell's furthest atom, of Na, moved 1.13 Å; less sure, for the start of a reaction or of mixing)"], "bonding": "shortest distance across 1.82 Å (O–Ti, the film's atom first); contacts within 1.17 times their covalent radii and 0.7 Å of both atoms' shortest: O–Ti 1.2 per nm² at 1.82 Å, O–La 1.2 per nm² at 2.20 Å, Na–O 12.8 per nm² at 2.21–2.69 Å, Cl–La 1.2 per nm² at 3.10 Å", "structure": {"cell_A": [[7.839, 0.0, 0.0], [0.0, 10.996, 0.0], [0.0, 0.0, 53.76]], "symbols": "O La O O Ti O La O O La O Ti O O La O O La O O Ti O La O O La O Ti O O La O O La O O Ti O La O O La O Ti O O La O O La O O Ti O La O O La O Ti O O La O O La O O Ti O La O O La O Ti O O La O O La O O Ti O La O O La O Ti O O La O O La O O Ti O La O O La O Ti O O La O O La O O Ti O La O O La O Ti O O La O Na Na O Cl Na Na Na O Cl Na Na Na O Cl Na Na Na O Cl Na Na Na O Cl Na Na Na O Cl Na Na Na O Cl Na Na Na O Cl Na Na Na O Cl Na Na Na O Cl Na Na Na O Cl Na Na Na O Cl Na Na Na O Cl Na Na Na O Cl Na Na Na O Cl Na Na Na O Cl Na Na Na O Cl Na Na Na O Cl Na", "substrate_atoms": 128, "positions_from_the_learned_potential_A": [[2.94, 2.51, 6.55], [0.98, 3.83, 6.77], [2.94, 5.24, 7.41], [2.95, 8.78, 7.12], [0.97, 8.96, 7.54], [0.98, 10.55, 8.25], [2.94, 1.13, 8.45], [0.98, 2.5, 8.68], [0.98, 7.91, 8.98], [2.94, 6.41, 9.28], [0.98, 5.17, 10.07], [0.99, 3.42, 10.35], [2.94, 2.94, 10.37], [2.94, 10.93, 10.62], [0.98, 9.54, 11.04], [2.94, 8.01, 11.35], [0.98, 3.0, 12.14], [2.94, 1.49, 12.44], [0.98, 0.09, 12.91], [0.98, 8.11, 13.16], [2.94, 7.63, 13.2], [2.94, 5.91, 13.68], [0.98, 4.45, 14.19], [2.94, 3.09, 14.35], [2.94, 8.59, 14.83], [0.98, 9.94, 15.0], [2.94, 0.41, 15.5], [2.94, 2.13, 15.98], [0.98, 2.61, 16.02], [0.98, 5.59, 16.27], [2.94, 6.99, 16.74], [0.98, 8.5, 17.05], [2.94, 2.49, 17.83], [0.98, 4.0, 18.13], [2.94, 5.41, 18.6], [2.94, 8.38, 18.85], [0.98, 8.87, 18.89], [0.98, 10.59, 19.37], [2.94, 1.05, 19.88], [0.98, 2.41, 20.04], [0.98, 7.91, 20.52], [2.94, 6.55, 20.68], [0.98, 5.09, 21.19], [0.98, 3.37, 21.67], [2.94, 2.88, 21.71], [2.94, 10.9, 21.96], [0.98, 9.5, 22.43], [2.94, 7.99, 22.74], [1.0, 3.0, 23.5], [2.93, 1.49, 23.81], [1.02, 10.99, 24.33], [0.98, 7.23, 24.41], [2.86, 7.51, 24.51], [3.15, 5.88, 25.28], [0.94, 4.81, 25.28], [2.82, 2.96, 26.11], [2.75, 8.69, 25.91], [0.95, 10.02, 26.68], [3.18, 0.35, 27.59], [2.68, 2.09, 27.72], [0.82, 1.93, 28.0], [0.87, 5.5, 27.45], [2.9, 6.9, 27.75], [1.13, 8.42, 28.3], [6.86, 2.51, 6.55], [4.9, 3.83, 6.77], [6.86, 5.24, 7.41], [6.87, 8.78, 7.12], [4.89, 8.96, 7.54], [4.9, 10.55, 8.25], [6.86, 1.13, 8.45], [4.9, 2.5, 8.68], [4.9, 7.91, 8.98], [6.86, 6.41, 9.28], [4.9, 5.17, 10.07], [4.91, 3.42, 10.35], [6.86, 2.94, 10.37], [6.86, 10.93, 10.62], [4.9, 9.54, 11.04], [6.86, 8.01, 11.35], [4.9, 3.0, 12.14], [6.86, 1.49, 12.44], [4.9, 0.09, 12.91], [4.9, 8.11, 13.16], [6.86, 7.63, 13.2], [6.86, 5.91, 13.68], [4.9, 4.45, 14.19], [6.86, 3.09, 14.35], [6.86, 8.59, 14.83], [4.9, 9.94, 15.0], [6.86, 0.41, 15.5], [6.86, 2.13, 15.98], [4.9, 2.61, 16.02], [4.9, 5.59, 16.27], [6.86, 6.99, 16.74], [4.9, 8.5, 17.05], [6.86, 2.49, 17.83], [4.9, 4.0, 18.13], [6.86, 5.41, 18.6], [6.86, 8.38, 18.85], [4.9, 8.87, 18.89], [4.9, 10.59, 19.37], [6.86, 1.05, 19.88], [4.9, 2.41, 20.04], [4.9, 7.91, 20.52], [6.86, 6.55, 20.68], [4.9, 5.09, 21.19], [4.9, 3.37, 21.67], [6.86, 2.88, 21.71], [6.86, 10.9, 21.96], [4.9, 9.5, 22.43], [6.86, 7.99, 22.74], [4.89, 2.98, 23.53], [6.86, 1.43, 23.82], [4.85, 0.11, 24.23], [4.91, 8.09, 24.51], [6.76, 7.5, 24.53], [6.58, 5.77, 24.92], [4.91, 4.28, 25.82], [7.08, 3.06, 25.71], [7.0, 8.56, 26.05], [4.89, 9.78, 26.29], [6.74, 0.39, 26.58], [6.98, 2.05, 27.18], [5.42, 2.6, 27.82], [4.88, 5.56, 27.69], [6.76, 6.99, 28.22], [4.65, 8.42, 28.16], [0.43, 10.78, 47.21], [5.14, 10.23, 46.31], [6.72, 0.87, 46.19], [0.14, 8.23, 46.2], [2.59, 9.27, 44.89], [7.73, 0.15, 44.37], [0.16, 8.21, 43.12], [1.42, 10.08, 43.13], [5.33, 10.08, 43.05], [0.14, 10.98, 41.55], [2.75, 9.14, 41.55], [5.36, 10.06, 40.0], [6.67, 0.9, 40.0], [0.14, 8.23, 40.0], [2.75, 9.14, 38.45], [0.14, 10.98, 38.45], [0.14, 8.23, 36.9], [1.44, 10.06, 36.9], [5.36, 10.06, 36.9], [0.14, 10.98, 35.34], [2.75, 9.14, 35.34], [5.55, 9.92, 33.94], [6.69, 0.87, 33.88], [0.11, 8.27, 33.9], [2.96, 9.74, 32.46], [7.79, 10.8, 32.26], [0.63, 8.34, 30.57], [1.57, 10.28, 30.92], [5.32, 10.29, 31.11], [3.02, 9.68, 29.38], [3.04, 3.45, 47.21], [7.75, 2.9, 46.31], [1.49, 4.53, 46.19], [2.76, 0.9, 46.2], [5.2, 1.94, 44.89], [2.51, 3.81, 44.37], [2.78, 0.88, 43.12], [4.04, 2.75, 43.13], [0.11, 2.75, 43.05], [2.75, 3.64, 41.55], [5.36, 1.81, 41.55], [0.14, 2.73, 40.0], [1.44, 4.56, 40.0], [2.75, 0.9, 40.0], [5.36, 1.81, 38.45], [2.75, 3.64, 38.45], [2.75, 0.9, 36.9], [4.05, 2.73, 36.9], [0.14, 2.73, 36.9], [2.75, 3.64, 35.34], [5.36, 1.81, 35.34], [0.11, 2.72, 33.75], [1.34, 4.6, 33.7], [2.84, 1.22, 33.81], [5.28, 1.7, 32.48], [2.74, 3.78, 32.24], [1.35, 1.26, 30.18], [3.04, 2.75, 29.38], [7.1, 2.89, 30.89], [4.84, 1.07, 29.31], [5.65, 7.11, 47.21], [2.52, 6.56, 46.31], [4.11, 8.2, 46.19], [5.37, 4.56, 46.2], [7.81, 5.6, 44.89], [5.12, 7.48, 44.37], [5.39, 4.55, 43.12], [6.65, 6.41, 43.13], [2.72, 6.42, 43.05], [5.36, 7.31, 41.55], [0.14, 5.48, 41.55], [2.75, 6.39, 40.0], [4.05, 8.23, 40.0], [5.36, 4.56, 40.0], [0.14, 5.48, 38.45], [5.36, 7.31, 38.45], [5.36, 4.56, 36.9], [6.67, 6.39, 36.9], [2.75, 6.39, 36.9], [5.36, 7.31, 35.34], [0.14, 5.48, 35.34], [2.65, 6.5, 33.64], [4.07, 8.26, 33.75], [5.14, 4.39, 33.7], [7.67, 5.44, 32.14], [5.17, 7.48, 31.74], [4.9, 4.21, 29.45], [6.87, 6.64, 30.38], [2.82, 6.05, 30.72], [1.04, 4.23, 29.26]], "relaxed_positions_A": [[2.94, 2.51, 6.55], [0.98, 3.83, 6.77], [2.94, 5.24, 7.41], [2.95, 8.78, 7.12], [0.97, 8.96, 7.54], [0.98, 10.55, 8.25], [2.94, 1.13, 8.45], [0.98, 2.5, 8.68], [0.98, 7.91, 8.98], [2.94, 6.41, 9.28], [0.98, 5.17, 10.07], [0.99, 3.42, 10.35], [2.94, 2.94, 10.37], [2.94, 10.93, 10.62], [0.98, 9.54, 11.04], [2.94, 8.01, 11.35], [0.98, 3.0, 12.14], [2.94, 1.49, 12.44], [0.98, 0.09, 12.91], [0.98, 8.11, 13.16], [2.94, 7.63, 13.2], [2.94, 5.91, 13.68], [0.98, 4.45, 14.19], [2.94, 3.09, 14.35], [2.94, 8.59, 14.83], [0.98, 9.94, 15.0], [2.94, 0.41, 15.5], [2.94, 2.13, 15.98], [0.98, 2.61, 16.02], [0.98, 5.59, 16.27], [2.94, 6.99, 16.74], [0.98, 8.5, 17.05], [2.94, 2.49, 17.83], [0.98, 4.0, 18.13], [2.94, 5.41, 18.6], [2.94, 8.38, 18.85], [0.98, 8.87, 18.89], [0.98, 10.59, 19.37], [2.94, 1.05, 19.88], [0.98, 2.41, 20.04], [0.98, 7.91, 20.52], [2.94, 6.55, 20.68], [0.98, 5.09, 21.19], [0.98, 3.37, 21.67], [2.94, 2.88, 21.71], [2.94, 10.9, 21.96], [0.98, 9.5, 22.43], [2.94, 7.99, 22.74], [1.0, 3.0, 23.5], [2.93, 1.5, 23.82], [1.02, 10.99, 24.33], [0.98, 7.26, 24.43], [2.87, 7.51, 24.52], [3.14, 5.87, 25.28], [0.95, 4.8, 25.29], [2.82, 2.95, 26.1], [2.75, 8.69, 25.92], [0.95, 10.03, 26.67], [3.17, 0.34, 27.57], [2.67, 2.08, 27.71], [0.82, 1.88, 28.01], [0.87, 5.49, 27.45], [2.89, 6.91, 27.75], [1.13, 8.44, 28.31], [6.86, 2.51, 6.55], [4.9, 3.83, 6.77], [6.86, 5.24, 7.41], [6.87, 8.78, 7.12], [4.89, 8.96, 7.54], [4.9, 10.55, 8.25], [6.86, 1.13, 8.45], [4.9, 2.5, 8.68], [4.9, 7.91, 8.98], [6.86, 6.41, 9.28], [4.9, 5.17, 10.07], [4.91, 3.42, 10.35], [6.86, 2.94, 10.37], [6.86, 10.93, 10.62], [4.9, 9.54, 11.04], [6.86, 8.01, 11.35], [4.9, 3.0, 12.14], [6.86, 1.49, 12.44], [4.9, 0.09, 12.91], [4.9, 8.11, 13.16], [6.86, 7.63, 13.2], [6.86, 5.91, 13.68], [4.9, 4.45, 14.19], [6.86, 3.09, 14.35], [6.86, 8.59, 14.83], [4.9, 9.94, 15.0], [6.86, 0.41, 15.5], [6.86, 2.13, 15.98], [4.9, 2.61, 16.02], [4.9, 5.59, 16.27], [6.86, 6.99, 16.74], [4.9, 8.5, 17.05], [6.86, 2.49, 17.83], [4.9, 4.0, 18.13], [6.86, 5.41, 18.6], [6.86, 8.38, 18.85], [4.9, 8.87, 18.89], [4.9, 10.59, 19.37], [6.86, 1.05, 19.88], [4.9, 2.41, 20.04], [4.9, 7.91, 20.52], [6.86, 6.55, 20.68], [4.9, 5.09, 21.19], [4.9, 3.37, 21.67], [6.86, 2.88, 21.71], [6.86, 10.9, 21.96], [4.9, 9.5, 22.43], [6.86, 7.99, 22.74], [4.89, 2.98, 23.54], [6.86, 1.44, 23.83], [4.84, 0.11, 24.23], [4.9, 8.07, 24.52], [6.77, 7.5, 24.54], [6.59, 5.77, 24.96], [4.91, 4.28, 25.82], [7.08, 3.06, 25.72], [7.0, 8.57, 26.06], [4.89, 9.79, 26.29], [6.73, 0.4, 26.55], [6.98, 2.04, 27.19], [5.42, 2.61, 27.84], [4.87, 5.56, 27.7], [6.75, 7.0, 28.22], [4.66, 8.43, 28.16], [0.44, 10.78, 47.27], [5.14, 10.23, 46.37], [6.73, 0.87, 46.25], [0.15, 8.23, 46.26], [2.59, 9.27, 44.95], [7.74, 0.15, 44.43], [0.17, 8.22, 43.17], [1.43, 10.08, 43.19], [5.34, 10.09, 43.11], [0.14, 10.98, 41.61], [2.76, 9.15, 41.61], [5.37, 10.06, 40.06], [6.68, 0.9, 40.06], [0.14, 8.23, 40.06], [2.76, 9.15, 38.5], [0.14, 10.98, 38.5], [0.14, 8.23, 36.95], [1.45, 10.06, 36.95], [5.37, 10.06, 36.95], [0.14, 10.98, 35.4], [2.76, 9.15, 35.4], [5.56, 9.91, 33.98], [6.7, 0.87, 33.92], [0.12, 8.25, 33.95], [2.99, 9.74, 32.49], [7.81, 10.76, 32.33], [0.62, 8.34, 30.58], [1.6, 10.28, 30.97], [5.36, 10.28, 31.1], [3.02, 9.67, 29.39], [3.05, 3.45, 47.27], [7.76, 2.9, 46.37], [1.5, 4.54, 46.25], [2.76, 0.9, 46.26], [5.21, 1.94, 44.95], [2.51, 3.82, 44.43], [2.78, 0.89, 43.17], [4.04, 2.75, 43.19], [0.12, 2.76, 43.11], [2.76, 3.65, 41.61], [5.37, 1.82, 41.61], [0.14, 2.73, 40.06], [1.45, 4.57, 40.06], [2.76, 0.9, 40.06], [5.37, 1.82, 38.5], [2.76, 3.65, 38.5], [2.76, 0.9, 36.95], [4.06, 2.73, 36.95], [0.14, 2.73, 36.95], [2.76, 3.65, 35.4], [5.37, 1.82, 35.4], [0.12, 2.72, 33.81], [1.34, 4.61, 33.75], [2.86, 1.21, 33.87], [5.3, 1.7, 32.51], [2.76, 3.79, 32.29], [1.33, 1.24, 30.19], [3.03, 2.73, 29.37], [7.1, 2.9, 30.88], [4.81, 1.1, 29.34], [5.66, 7.12, 47.27], [2.53, 6.57, 46.37], [4.11, 8.2, 46.25], [5.38, 4.57, 46.26], [7.82, 5.61, 44.95], [5.13, 7.48, 44.43], [5.4, 4.55, 43.17], [6.66, 6.42, 43.19], [2.73, 6.42, 43.11], [5.37, 7.31, 41.61], [0.14, 5.48, 41.61], [2.76, 6.4, 40.06], [4.06, 8.23, 40.06], [5.37, 4.57, 40.06], [0.14, 5.48, 38.5], [5.37, 7.31, 38.5], [5.37, 4.57, 36.95], [6.68, 6.4, 36.95], [2.76, 6.4, 36.95], [5.37, 7.31, 35.4], [0.14, 5.48, 35.4], [2.63, 6.52, 33.67], [4.08, 8.25, 33.79], [5.19, 4.4, 33.75], [7.68, 5.46, 32.17], [5.19, 7.48, 31.78], [4.9, 4.23, 29.46], [6.87, 6.64, 30.38], [2.81, 6.07, 30.74], [1.07, 4.24, 29.28]], "largest_force_eV_per_A": 0.068}, "notes_on_the_results": {"warnings": ["Na₃OCl's bare levels, and so the dipole, are those of its partly filled plane, and may be far from a real surface's. So may the line-up, where the crystals hardly bond.", "The joined cell has rearranged, moving an atom of O in Na₃OCl by 1.7 Å, and another search could end elsewhere.", "The crystals have begun to react or mix, and the values include that. These atoms have lost at least half of their shortest bonds to their own crystal, and are bonded to the other: 1 O of La₂TiO₅ (from Ti to Na) and 1 Na of Na₃OCl (from O to O)."]}, "run_times": ["structure search with the learned potential PET-MAD and D3 (218 atoms): 932 s on 16 vCPUs (AMD EPYC).", "r²SCAN+rVV10 potentials and edges of a bulk crystal in our DFT code, 2 runs (5 to 32 atoms): 4 to 9 s each on 16 vCPUs (AMD EPYC).", "HSE06 band edges of a bulk crystal in our DFT code (32 atoms): 17 s on 60 vCPUs (AMD EPYC).", "HSE06 band edges of a bulk crystal in our DFT code (5 atoms): 7 s on 16 vCPUs (AMD EPYC).", "r²SCAN+rVV10 relaxation of a slab in our DFT code, 5 runs (90 to 218 atoms): 21 to 776 s each on 16 vCPUs (AMD EPYC).", "r²SCAN+rVV10 single point of a slab in our DFT code, 5 runs (90 to 218 atoms): 25 to 332 s each on 16 vCPUs (AMD EPYC)."]}